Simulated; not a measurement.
{"property": "local vibrational modes of a defect", "host": "α-Al₂O₃", "formula": "Al2O3", "defect": "Cl on a site of O paired with an interstitial O", "symbol": "Cl_O–O_i", "charge": "+1", "space_group_of_the_host": "R-3c", "series": ["Local modes of an interstitial O paired with another defect, in α-Al₂O₃", "Local modes of Cl_O–O_i in α-Al₂O₃, by charge", "Local modes of Cl_O–O_i(+1) across hosts"], "method": "Every value is calculated by DFT, and not measured, in the plane-wave PAW program VASP 6.6.1, and is in the meta-GGA r²SCAN unless it's under another method's name. The cell has 80 sites, on the lattice of r²SCAN in our DFT code, with one mean-value k-point, a cutoff of 500 eV and the PAW files Al, Cl_GW and O_GW_new. Its charge has a uniform background, and its forces no correction for that. Each run began with a rough one in PBEsol, from neutral atoms, whose mismatch in charge can set off a BRMIX warning there. The form and spin that it starts from were the lowest at this charge in HSE06, in a search of many sites, shapes and spins in our DFT code, on an earlier build, in which this charge is stable for some Fermi levels. That leaves out states whose carrier spreads into the host's bands. Such a search misses a lower form in about 4% of cases. r²SCAN relaxed that start, and moved the light atom (O#1) by ±0.02 Å along three axes. The other force constants began as the perfect supercell's in r²SCAN, with guessed springs for new bonds. Those that a local mode needs were then calculated, by further moves along it, until at least 95% of it lay along calculated moves. That analysis is by our own code. To compare methods, the screened hybrid HSE06 and the GGAs PBEsol and RPBE were each set to relax the defect in that cell, and to move it there along the highest of those modes, up to three (only the highest of a degenerate set), allowing for a small change in their shape. All keep that one lattice. Each method's own would change its values. There is no dispersion term, spin–orbit coupling, temperature or zero-point expansion of the lattice.", "lab_check": "For modes of heavier atoms, r²SCAN passed a check against 45 measured lines in semiconductors, with none in an oxide. It found no mode for one. Its harmonic values of the rest were 2.0% off on average and 9% at worst, and its changes between defects in one host were 8% off, with the right sign in 269 of the 270 that were over 3%. HSE06 was about 2% off, and PBEsol and RPBE 3 to 4% too low. Over both H and heavier atoms, 45 isotope shifts were 4.6% off. Most of the measured lines were read in abstracts, reviews and tables, and no mode in a gap of the host's bands was among them.", "known_error": "In 95 defects in oxides, nitrides and other crystals with wide gaps, a cell of about twice this size changed local modes by 0.5% on average and 2.6% at most, but for one that relaxed otherwise. A 2×2×2 k-mesh changed those of about 120 defects by 0.2% on average and 3% at most. Harder PAW files at 950 eV changed 115 defects' modes by 0.5% on average and 7% at most. Moving every atom changed three defects' by at most 0.2%. A mode near a band's edge can count as local in one cell and not in another, and one can be missed if it's weakly localised, above all in a gap, or if it lies mostly on a displaced neighbour. Under 1,000 cm⁻¹ HSE06's values, which come from its forces, are now and then rough. ", "definitions": "A local mode here lies outside the perfect crystal's phonon bands (over 1% above their top, or in a gap and 2.5% clear of them), and has at least 30% of its kinetic energy on the light atoms and their neighbours. The defect's other atoms may have modes of their own, which are given apart, and only where they were calculated and lie over 2% above the bands. The point group is that of the atoms within about 3 Å of the defect, to 0.05 Å. Modes that it makes degenerate are given as one, at their mean, since the cell's shape and its k-points can split them, and can lower the point group too. Wavenumbers are harmonic unless they're called anharmonic, and are for each element's commonest isotope. Whether a mode shows in infrared absorption or Raman scattering isn't calculated. A light atom's force constants and own wavenumbers are with every other atom held, along its three principal axes, and aren't lines of a spectrum. Its quartiles are those of the wavenumbers among which its kinetic energy along that axis is shared once all atoms move. Inside the host's bands these are rough, since they rest mostly on the perfect crystal's force constants, and are no sharp lines. A small v is a vacancy.", "notes": ["In the search r²SCAN preferred a somewhat different structure, so in r²SCAN this one may be metastable.", "In its shape's description a list of an atom's neighbours stops at twelve, so more can lie within its range of lengths."], "structure_in_r²SCAN": {"shape": "One Cl lies on a 4-fold site of O, with 4 Al at 2.16 to 2.30 Å and 8 O at 2.64 to 2.79 Å. One O lies 0.85 Å from a 4-fold site of O, with 1 O at 1.41 Å and 2 Al at 1.74 to 1.91 Å. Those two atoms are 2.88 Å apart. Of the host's other atoms, these have drawn apart: Al–O from 1.86 to 2.76 Å.", "point_group": "C1", "atoms_Å": {"O#1": "0.000 0.000 0.000", "O#2": "1.246 -0.632 -0.222", "Al#3": "-1.325 -0.158 -1.113", "Al#4": "1.411 1.117 0.640", "Cl#5": "-0.157 -1.677 -2.340"}, "largest_force_left_eV/Å": 0.01}, "electrons_in_r²SCAN": {"net_spin_μB": 0, "least_gap_within_one_spin_at_the_k_point_eV": 6.25, "energies_of_other_net_spins_above_it_unrelaxed_eV": {"2 μB": 5.13}}, "top_of_the_host's_phonon_bands_in_r²SCAN": "877 cm⁻¹, from the force constants of a perfect cell of 190 sites. Those lack the long-range field of the longest longitudinal optical waves, which may lie higher, or in a gap. Without that field a gap among the optical bands can also close, and a mode in it then isn't listed.", "local_modes": [{"r²SCAN_wavenumber_cm⁻¹": 1142, "degeneracy": 1, "lies": "30% above the host's phonon bands", "motion": "It mainly stretches O#2–O#1.", "shares_of_its_kinetic_energy": {"O#1": 0.49, "O#2": 0.46, "Al#3": 0.03}, "moves_for_a_longest_of_1": {"O#1": "-0.95 0.30 -0.10", "O#2": "0.77 -0.55 -0.22", "Al#3": "0.11 0.06 0.14", "Al#4": "0.03 0.05 0.03"}, "changes_of_bonds_with_those_moves": {"O#1–O#2": 1.91, "O#1–Al#3": -0.93, "O#1–Al#4": 0.62}, "direction_of_O#1's_move": "84° from the c axis", "isotopes_in_r²SCAN": [{"change": "¹⁸O in place of ¹⁶O at O#1", "wavenumber_cm⁻¹": 1111, "shift_cm⁻¹": -30.9}, {"change": "¹⁸O in place of ¹⁶O at O#2", "wavenumber_cm⁻¹": 1113, "shift_cm⁻¹": -28.8}], "by_method_cm⁻¹": {"r²SCAN": 1142, "HSE06": 1237, "PBEsol": 1110, "RPBE": 1102}, "methods'_range_as_%_of_their_mean": 11.7}], "light_atoms_in_r²SCAN": [{"atom": "O#1", "neighbours_Å": {"O#2": 1.415, "Al#3": 1.738, "Al#4": 1.91}, "principal_axes": [{"axis": "-0.94 0.25 -0.22", "force_constant_eV/Å²": 44.9, "own_wavenumber_cm⁻¹": 874, "quartiles_cm⁻¹": [400, 820, 1140]}, {"axis": "0.00 0.67 0.75", "force_constant_eV/Å²": 21.8, "own_wavenumber_cm⁻¹": 609, "quartiles_cm⁻¹": [390, 610, 730]}, {"axis": "0.33 0.70 -0.63", "force_constant_eV/Å²": 6.8, "own_wavenumber_cm⁻¹": 340, "quartiles_cm⁻¹": [230, 260, 350]}]}], "bonds_by_method_Å": {"O#1–O#2": {"r²SCAN": 1.415, "HSE06": 1.386, "PBEsol": 1.416, "RPBE": 1.426}}, "host_crystal": {"primitive_cell_Å": ["-4.7596 0.0000 0.0000", "2.3798 -4.1219 0.0000", "-2.3798 1.3740 4.3321"], "supercell_matrices": {"80 sites": [[-2, -2, 0], [-2, 0, 0], [0, 0, -2]]}}, "run_times": ["r²SCAN relaxation, force constants and local modes, in VASP, in the small cell (81 atoms): 851 s on 16 vCPUs (AMD EPYC).", "HSE06 relaxation and displacements, in VASP, in the small cell (81 atoms): 1,205 s on 16 vCPUs (AMD EPYC).", "PBEsol relaxation and displacements, in VASP, in the small cell (81 atoms): 193 s on 16 vCPUs (AMD EPYC).", "RPBE relaxation and displacements, in VASP, in the small cell (81 atoms): 329 s on 16 vCPUs (AMD EPYC).", "r²SCAN single point at another spin, in VASP, in the small cell (81 atoms): 187 s on 16 vCPUs (AMD EPYC)."]}